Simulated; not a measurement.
{"material": "Pm-3n Nb₃Sn(100) on F-43m BeS(100)", "family": "metals on semiconductors and insulators", "design": {"substrate": "BeS", "film": "Nb3Sn", "fit": 1}, "method": "One abrupt interface between two stoichiometric slabs in vacuum, at 0 K, with the film strained to the substrate. Indices are on the axes of each space group's standard setting. Each crystal was relaxed beforehand in r²SCAN+rVV10 in VASP. The learned potential PET-MAD ranked its faces and endings, and with D3 chose the arrangement, and but for magnetic metals and some other magnets set the film's thinning and inner displacements and each slab's far face, which DFT holds as they are. r²SCAN+rVV10 in our DFT code (PAW, 480 eV, dipole correction) relaxed up to 6 Å on each side of the interface, and the same atoms of each slab alone, for up to three pairs of endings. The values are those of the pair with the highest work of separation less the cost of its two cuts, which is the potential's less what the bare slabs gain in DFT. Band edges are those of the unstrained bulk crystals in HSE06, plus any spin–orbit shift from r²SCAN in VASP, lined up by the atoms' potentials in each slab's middle, and followed to the interface along any field there.", "check_against_measurements": {"summary": "The barriers were compared with published measurements on 249 pairs, whatever face was measured and with a pair's two barriers related by its measured gap, and were 0.45 eV off for electrons and 0.53 for holes (root mean square), with the largest misses on wide gaps. Their differences between two substrates under one metal beat predicting none, though for electrons only narrowly without the gaps of over 5 eV, but those between two metals on one substrate didn't: they were 0.44 eV off against 0.38, though 70% of those measured at 0.2 eV or more had the right sign. The works were compared with those of 62 pairs, mostly from liquid drops on ceramics or glass and then raised by 28% (the median by which the solid metals' calculated surface energies exceed their liquids' measured surface tensions), and were 0.76 J/m² too high on average, most of all on nitrides, SiC and diamond, and their differences were worse than predicting none (1.04 against 0.54 J/m²). The dipole is unchecked. Where two metals' barriers were calculated to differ by 0.65 eV or more, the measured difference was typically a third of that, so a ranking of metals is the calculation's, and may not hold in real contacts. The 25 electron barriers that were calculated at 0.6 eV or less, with 1.5 eV or more for holes, were 0.5 eV too low on average. About a fifth of the library was added after this comparison: most of its magnets, ordered alloys and semimetals, every crystal of over 24 atoms, and those with Pr, Nd or a noble gas. Eleven electron barriers with those metals, seven of them Cr's, were then 0.77 eV off, or 0.43 without Cr on BN, which was 2.2 eV too low. Three more were stopped unfinished.", "properties": {"electron barrier": {"bar": "missed, with an error in a change of substrate of 0.63 eV, against a bar of 0.40 and 1.31 for predicting no change", "least_change_taken_as_resolved": "0.65 eV"}, "hole barrier": {"bar": "missed, with an error in a change of substrate of 0.80 eV, against a bar of 0.40 and 1.71 for predicting no change", "least_change_taken_as_resolved": "0.8 eV"}}, "failed": {"a barrier's change between two metals on one substrate": "an error of 0.44 eV, against a bar of 0.40 and 0.38 for predicting no change", "work of separation": "an error in a change of 1.04 J/m², against a bar of 0.45 and 0.54 for predicting no change"}}, "known_limit": "Against measurements of liquid metals on crystals with a gap, this method's works of separation did worse than predicting no change. They are those of ideal, clean faces, and can be many times the measured ones, above all on diamond, SiC and nitrides. Our DFT code often warns that a k-mesh, which is shifted off Γ, lacks the crystal's symmetry. For 107 bulk crystals with that warning, the HSE06 gaps were within 0.1 eV of VASP's. Its effect on the slabs is untested.", "warnings": ["Nothing tests how far the two crystals would react in time, or whether this interface could be grown. Other faces, endings or oxygen contents can give very different values."], "caution": "Some of these results are doubtful; see the notes after them.", "substrate": {"formula": "BeS", "space_group": "F-43m", "lattice_lengths_A": [4.865, 4.865, 4.865], "face": "(100)", "cells_in_the_ending": 2, "outer_planes_before_relaxing": "Be, S₂ at 1.2 Å, Be₂ at 2.4 Å", "on_the_relaxed_bare_face": "each element's outermost atom lies at a depth of 0.0 Å for Be and 0.2 Å for S", "hse06_gap_eV": 4.08, "r2scan_rvv10_gap_without_spin_orbit_coupling_eV": 3.53, "spin_orbit_coupling_included": false, "bare_ionisation_energy_eV": 6.63, "bare_electron_affinity_eV": 2.55}, "film": {"formula": "Nb3Sn", "space_group": "Pm-3n", "lattice_lengths_A": [5.291, 5.291, 5.291], "face": "(100)", "cells_in_the_ending": 1, "outer_planes_before_relaxing": "Nb, Nb₂Sn at 1.3 Å, Nb at 2.6 Å", "on_the_relaxed_bare_face": "each element's outermost atom lies at a depth of 0.0 Å for Nb and 1.0 Å for Sn", "note": "The lattice lengths are the unstrained crystal's, and the bare levels the strained film's.", "bare_work_function_eV": 3.66}, "fit": "4 cells of Nb₃Sn(100) on 10 of BeS(100), with [010] along [02-1], in 118.3 Å² and 240 atoms; the film is strained by +2.8% and +2.8% in the plane and −2.0% along its normal", "values": {"electron_barrier_eV": 1.52, "hole_barrier_eV": 2.56, "work_of_separation_J_per_m2": 1.82, "shortest_distance_across_A": 2.4, "interface_dipole_eV": -0.41}, "standard_errors": {}, "definitions": {"electron_barrier_eV": "The substrate's conduction edge less the Fermi level.", "hole_barrier_eV": "The Fermi level less the substrate's valence edge.", "work_of_separation_J_per_m2": "The energy to part the interface into two relaxed slabs, with the film still strained.", "shortest_distance_across_A": "The shortest distance between an atom of the substrate and one of the film.", "interface_dipole_eV": "How far joining raises the film's levels against the substrate's, from where a common vacuum level puts them."}, "search": ["the learned potential PET-MAD, with D3's dispersion, relaxed 64 placings of 4 pairs of endings, and has a work of separation of 2.02 J/m² for this one", "BeS(100) is made neutral by a partly filled outer plane, and ends, before relaxing and in 2 cells of its face, in Be, S₂ at 1.2 Å, Be₂ at 2.4 Å", "Nb₃Sn ends, before relaxing and in one cell of its face, in Nb, Nb₂Sn at 1.3 Å, Nb at 2.6 Å"], "other_endings": ["in the same DFT with Nb₃Sn ending in Nb₂Sn, Nb at 1.3 Å, Nb₂Sn at 2.6 Å, which ranks 0.33 J/m² behind: electron barrier 1.73 eV, hole barrier 2.35 eV, dipole +0.02 eV and work of separation 1.53 J/m², with a bare work function of 4.29 eV for Nb₃Sn and Nb–Be nearest across (its joined cell's furthest atom, of Be, moved 3.46 Å; less sure, for a rearranged joined cell)", "in the same DFT with BeS ending in S, Be₂ at 1.2 Å, S₂ at 2.4 Å, which ranks 0.53 J/m² behind: electron barrier 1.16 eV, hole barrier 2.91 eV, dipole −2.06 eV and work of separation 1.37 J/m², with a bare ionisation energy of 8.63 eV for BeS and Nb–S nearest across (its joined cell's furthest atom, of S, moved 0.77 Å)"], "bonding": "shortest distance across 2.40 Å (Sn–Be, the film's atom first); contacts within 1.17 times their covalent radii and 0.7 Å of both atoms' shortest: Sn–Be 2.5 per nm² at 2.40–2.65 Å, Nb–Be 11.8 per nm² at 2.41–2.92 Å, Nb–S 11.0 per nm² at 2.45–2.90 Å", "structure": {"cell_A": [[-3.44, 10.32, 0.0], [-10.32, -3.44, 0.0], [0.0, 0.0, 44.8]], "symbols": "Be S S Be Be S S Be Be S S Be Be S S Be Be S S Be Be S S Be Be S S Be Be S S Be Be S S Be Be S S Be Be S S Be Be S S Be Be S S Be Be S S Be Be S S Be Be S S Be Be S S Be Be S S Be Be S S Be Be S S Be Be S S Be Be S S Be Be S S Be Be S S Be Be S S Be Be S S Be Be S S Be Be S S Be Be S S Be Be S S Be Be S S Be Be S S Be Be S S Be Be S S Be Be S S Be Be S S Be Be S S Be Be S S Be Be S S Be Be S S Be Nb Nb Sn Nb Nb Nb Sn Nb Nb Nb Sn Nb Nb Nb Sn Nb Nb Nb Sn Nb Nb Nb Sn Nb Nb Nb Sn Nb Nb Nb Sn Nb Nb Nb Sn Nb Nb Nb Sn Nb Nb Nb Sn Nb Nb Nb Sn Nb Nb Nb Sn Nb Nb Nb Sn Nb Nb Nb Sn Nb Nb Nb Sn Nb Nb Nb Sn Nb Nb Nb Sn Nb Nb Nb Sn Nb Nb Nb Sn Nb", "substrate_atoms": 160, "positions_from_the_learned_potential_A": [[-10.32, 3.44, 7.05], [-6.88, 5.02, 7.22], [-6.88, 1.86, 7.22], [-8.6, 5.16, 8.47], [-8.6, 1.72, 8.47], [-8.61, 3.44, 9.69], [-5.15, 3.44, 9.69], [-10.32, 3.44, 10.91], [-6.88, 3.44, 10.9], [-6.88, 5.16, 12.11], [-6.88, 1.72, 12.11], [-8.6, 5.16, 13.32], [-8.6, 1.72, 13.32], [-8.6, 3.44, 14.54], [-5.16, 3.44, 14.54], [-10.32, 3.44, 15.75], [-6.88, 3.44, 15.75], [-6.88, 5.16, 16.97], [-6.88, 1.72, 16.97], [-8.6, 5.16, 18.19], [-8.6, 1.72, 18.19], [-8.6, 3.44, 19.4], [-5.16, 3.44, 19.4], [-10.33, 3.44, 20.6], [-6.88, 3.46, 20.58], [-6.84, 5.17, 21.8], [-6.91, 1.73, 21.78], [-8.6, 5.14, 22.91], [-5.17, 5.31, 23.06], [-8.51, 3.4, 24.14], [-5.05, 3.53, 24.2], [-6.77, 3.2, 25.13], [-10.32, -3.44, 7.05], [-6.88, -1.86, 7.22], [-10.32, 5.3, 7.22], [-8.6, -1.72, 8.47], [-12.04, 5.16, 8.47], [-12.05, 6.88, 9.69], [-8.59, 6.88, 9.69], [-3.44, 10.32, 10.91], [-10.32, 6.88, 10.9], [-6.88, -1.72, 12.11], [-10.32, 5.16, 12.11], [-8.6, -1.72, 13.32], [-12.04, 5.16, 13.32], [-12.04, 6.88, 14.54], [-8.6, 6.88, 14.54], [0.0, 0.0, 15.75], [-10.32, 6.88, 15.75], [-6.88, -1.72, 16.97], [-10.32, 5.16, 16.97], [-8.6, -1.72, 18.19], [-12.04, 5.16, 18.19], [-12.04, 6.88, 19.4], [-8.6, 6.88, 19.4], [-13.74, 6.85, 20.62], [-10.34, 6.87, 20.61], [-6.93, -1.74, 21.84], [-10.37, 5.15, 21.84], [-8.62, -1.72, 23.14], [-8.58, 8.58, 22.91], [-12.14, 6.96, 24.47], [-8.62, 6.83, 24.12], [-10.27, 6.97, 25.28], [-3.44, 3.44, 7.05], [-10.32, 1.58, 7.22], [-10.32, -1.58, 7.22], [-1.72, 5.16, 8.47], [-1.72, 1.72, 8.47], [-1.73, 3.44, 9.69], [-8.59, -0.0, 9.69], [-3.44, 3.44, 10.91], [-10.32, 0.0, 10.9], [-10.32, 1.72, 12.11], [-10.32, -1.72, 12.11], [-1.72, 5.16, 13.32], [-1.72, 1.72, 13.32], [-1.72, 3.44, 14.54], [-8.6, -0.0, 14.54], [-3.44, 3.44, 15.75], [-10.32, -0.0, 15.75], [-10.32, 1.72, 16.97], [-10.32, -1.72, 16.97], [-1.72, 5.16, 18.19], [-1.72, 1.72, 18.19], [-1.72, 3.44, 19.4], [-8.6, -0.0, 19.4], [-3.44, 3.49, 20.58], [-10.31, -0.02, 20.6], [-10.3, 1.7, 21.83], [-10.27, -1.74, 21.82], [-12.0, 1.84, 23.01], [-8.58, 1.66, 23.03], [-1.78, 3.35, 24.05], [-8.6, 0.02, 24.42], [-10.51, 0.32, 25.19], [-6.88, 6.88, 7.05], [-3.44, 8.46, 7.22], [-3.44, 5.3, 7.22], [-5.16, 8.6, 8.47], [-5.16, 5.16, 8.47], [-5.17, 6.88, 9.69], [-12.03, 3.44, 9.69], [-6.88, 6.88, 10.91], [-3.44, 6.88, 10.9], [-3.44, 8.6, 12.11], [-3.44, 5.16, 12.11], [-5.16, 8.6, 13.32], [-5.16, 5.16, 13.32], [-5.16, 6.88, 14.54], [-12.04, 3.44, 14.54], [-6.88, 6.88, 15.75], [-3.44, 6.88, 15.75], [-3.44, 8.6, 16.97], [-3.44, 5.16, 16.97], [-5.16, 8.6, 18.19], [-5.16, 5.16, 18.19], [-5.16, 6.88, 19.4], [-12.04, 3.44, 19.4], [-6.87, 6.87, 20.57], [-3.43, 6.92, 20.62], [-3.41, 8.59, 21.93], [-3.43, 5.23, 21.86], [-5.18, 8.52, 23.07], [-12.02, 5.16, 23.2], [-5.22, 6.92, 24.45], [-11.79, 3.41, 24.42], [-3.4, 3.08, 25.32], [-6.88, 0.0, 7.05], [-3.44, 1.58, 7.22], [-6.88, 8.74, 7.22], [-5.16, 1.72, 8.47], [-8.6, 8.6, 8.47], [-5.17, -0.0, 9.69], [-1.71, -0.0, 9.69], [-6.88, -0.0, 10.91], [-3.44, 0.0, 10.9], [-3.44, 1.72, 12.11], [-6.88, 8.6, 12.11], [-5.16, 1.72, 13.32], [-8.6, 8.6, 13.32], [-5.16, -0.0, 14.54], [-1.72, -0.0, 14.54], [-6.88, -0.0, 15.75], [-3.44, 0.0, 15.75], [-3.44, 1.72, 16.97], [-6.88, 8.6, 16.97], [-5.16, 1.72, 18.19], [-8.6, 8.6, 18.19], [-5.16, -0.0, 19.4], [-1.72, -0.0, 19.4], [-6.89, -0.02, 20.6], [-3.44, -0.02, 20.57], [-3.47, 1.74, 21.72], [-6.85, 8.57, 21.79], [-5.17, 1.76, 22.89], [-1.74, 1.63, 22.84], [-5.22, 0.03, 24.0], [-1.9, -0.02, 24.12], [-3.65, 0.48, 25.17], [-5.13, 4.44, 37.41], [-4.24, 1.74, 37.41], [-7.27, 2.23, 37.75], [-8.14, 4.81, 36.44], [-5.97, 2.66, 35.08], [-8.59, 1.79, 35.09], [-5.56, 5.67, 34.92], [-8.14, 4.81, 33.75], [-5.12, 4.35, 32.44], [-4.28, 1.82, 32.44], [-7.28, 2.22, 32.44], [-8.13, 4.8, 31.13], [-5.97, 2.67, 29.88], [-8.59, 1.79, 29.86], [-5.56, 5.66, 29.77], [-8.2, 4.86, 28.52], [-5.16, 4.33, 27.05], [-4.14, 1.72, 27.39], [-7.29, 2.27, 27.33], [-8.34, 5.07, 25.97], [-10.29, 2.72, 37.41], [-9.4, 0.02, 37.41], [-2.11, 3.95, 37.75], [-2.98, 6.53, 36.44], [-11.13, 0.94, 35.08], [-3.43, 3.51, 35.09], [-10.72, 3.95, 34.92], [-2.98, 6.53, 33.75], [-10.28, 2.63, 32.44], [-9.44, 0.1, 32.44], [-2.12, 3.94, 32.44], [-2.98, 6.52, 31.12], [-11.1, 0.94, 29.87], [-3.44, 3.51, 29.86], [-10.71, 3.91, 29.83], [-2.96, 6.53, 28.49], [-10.37, 2.75, 27.07], [-9.31, 0.07, 27.21], [-2.07, 4.0, 27.33], [-3.32, 6.37, 25.98], [-3.41, -0.72, 37.41], [-5.96, 6.9, 37.41], [-8.99, 7.39, 37.75], [-6.42, -0.35, 36.44], [-7.69, 7.82, 35.08], [-10.31, 6.95, 35.09], [-3.84, 0.51, 34.92], [-6.42, -0.35, 33.75], [-3.4, -0.81, 32.44], [-6.0, 6.98, 32.44], [-9.0, 7.38, 32.44], [-6.43, -0.35, 31.16], [-7.65, 7.83, 29.91], [-10.31, 6.92, 29.84], [-3.82, 0.53, 29.96], [-6.38, -0.31, 28.6], [-3.34, -0.8, 27.5], [-5.98, 6.87, 27.06], [-8.94, 7.54, 27.34], [-6.58, -0.32, 26.05], [-8.57, -2.44, 37.41], [-11.12, 5.18, 37.41], [-3.83, 9.11, 37.75], [-1.26, 1.37, 36.44], [-12.85, 6.1, 35.08], [-5.15, 8.67, 35.09], [-9.0, -1.21, 34.92], [-1.26, 1.37, 33.75], [-8.56, -2.53, 32.44], [-11.16, 5.26, 32.44], [-3.84, 9.1, 32.44], [-1.22, 1.37, 31.15], [-12.84, 6.08, 29.82], [-5.12, 8.65, 29.81], [-8.98, -1.23, 29.83], [-1.23, 1.36, 28.55], [-8.52, -2.53, 27.14], [-11.05, 5.26, 27.26], [-3.83, 9.1, 27.2], [-1.37, 1.47, 25.98]], "relaxed_positions_A": [[-10.32, 3.44, 7.05], [-6.88, 5.02, 7.22], [-6.88, 1.86, 7.22], [-8.6, 5.16, 8.47], [-8.6, 1.72, 8.47], [-8.61, 3.44, 9.69], [-5.15, 3.44, 9.69], [-10.32, 3.44, 10.91], [-6.88, 3.44, 10.9], [-6.88, 5.16, 12.11], [-6.88, 1.72, 12.11], [-8.6, 5.16, 13.32], [-8.6, 1.72, 13.32], [-8.6, 3.44, 14.54], [-5.16, 3.44, 14.54], [-10.32, 3.44, 15.75], [-6.88, 3.44, 15.75], [-6.88, 5.16, 16.97], [-6.88, 1.72, 16.97], [-8.6, 5.16, 18.19], [-8.6, 1.72, 18.19], [-8.6, 3.44, 19.4], [-5.16, 3.44, 19.4], [-10.33, 3.44, 20.62], [-6.88, 3.45, 20.61], [-6.88, 5.15, 21.85], [-6.91, 1.73, 21.8], [-8.66, 5.12, 22.98], [-5.17, 5.28, 23.12], [-8.61, 3.37, 24.35], [-5.07, 3.46, 24.15], [-6.73, 3.22, 25.22], [-10.32, -3.44, 7.05], [-6.88, -1.86, 7.22], [-10.32, 5.3, 7.22], [-8.6, -1.72, 8.47], [-12.04, 5.16, 8.47], [-12.05, 6.88, 9.69], [-8.59, 6.88, 9.69], [-3.44, 10.32, 10.91], [-10.32, 6.88, 10.9], [-6.88, -1.72, 12.11], [-10.32, 5.16, 12.11], [-8.6, -1.72, 13.32], [-12.04, 5.16, 13.32], [-12.04, 6.88, 14.54], [-8.6, 6.88, 14.54], [0.0, 0.0, 15.75], [-10.32, 6.88, 15.75], [-6.88, -1.72, 16.97], [-10.32, 5.16, 16.97], [-8.6, -1.72, 18.19], [-12.04, 5.16, 18.19], [-12.04, 6.88, 19.4], [-8.6, 6.88, 19.4], [-13.75, 6.85, 20.64], [-10.33, 6.88, 20.63], [-6.91, -1.72, 21.85], [-10.37, 5.15, 21.84], [-8.61, -1.72, 23.17], [-8.57, 8.59, 22.95], [-12.13, 6.95, 24.45], [-8.63, 6.83, 24.12], [-10.28, 7.08, 25.29], [-3.44, 3.44, 7.05], [-10.32, 1.58, 7.22], [-10.32, -1.58, 7.22], [-1.72, 5.16, 8.47], [-1.72, 1.72, 8.47], [-1.73, 3.44, 9.69], [-8.59, -0.0, 9.69], [-3.44, 3.44, 10.91], [-10.32, 0.0, 10.9], [-10.32, 1.72, 12.11], [-10.32, -1.72, 12.11], [-1.72, 5.16, 13.32], [-1.72, 1.72, 13.32], [-1.72, 3.44, 14.54], [-8.6, 0.0, 14.54], [-3.44, 3.44, 15.75], [-10.32, 0.0, 15.75], [-10.32, 1.72, 16.97], [-10.32, -1.72, 16.97], [-1.72, 5.16, 18.19], [-1.72, 1.72, 18.19], [-1.72, 3.44, 19.4], [-8.6, 0.0, 19.4], [-3.44, 3.49, 20.6], [-10.31, -0.01, 20.61], [-10.28, 1.71, 21.83], [-10.27, -1.73, 21.82], [-12.01, 1.81, 22.99], [-8.57, 1.67, 23.1], [-1.76, 3.37, 24.06], [-8.61, 0.02, 24.44], [-10.5, 0.38, 25.24], [-6.88, 6.88, 7.05], [-3.44, 8.46, 7.22], [-3.44, 5.3, 7.22], [-5.16, 8.6, 8.47], [-5.16, 5.16, 8.47], [-5.17, 6.88, 9.69], [-12.03, 3.44, 9.69], [-6.88, 6.88, 10.91], [-3.44, 6.88, 10.9], [-3.44, 8.6, 12.11], [-3.44, 5.16, 12.11], [-5.16, 8.6, 13.32], [-5.16, 5.16, 13.32], [-5.16, 6.88, 14.54], [-12.04, 3.44, 14.54], [-6.88, 6.88, 15.75], [-3.44, 6.88, 15.75], [-3.44, 8.6, 16.97], [-3.44, 5.16, 16.97], [-5.16, 8.6, 18.19], [-5.16, 5.16, 18.19], [-5.16, 6.88, 19.4], [-12.04, 3.44, 19.4], [-6.88, 6.86, 20.61], [-3.44, 6.92, 20.64], [-3.43, 8.59, 21.93], [-3.45, 5.22, 21.85], [-5.17, 8.5, 23.16], [-12.03, 5.19, 23.21], [-5.19, 6.88, 24.53], [-11.81, 3.39, 24.33], [-3.38, 3.2, 25.34], [-6.88, 0.0, 7.05], [-3.44, 1.58, 7.22], [-6.88, 8.74, 7.22], [-5.16, 1.72, 8.47], [-8.6, 8.6, 8.47], [-5.17, -0.0, 9.69], [-1.71, -0.0, 9.69], [-6.88, -0.0, 10.91], [-3.44, 0.0, 10.9], [-3.44, 1.72, 12.11], [-6.88, 8.6, 12.11], [-5.16, 1.72, 13.32], [-8.6, 8.6, 13.32], [-5.16, 0.0, 14.54], [-1.72, 0.0, 14.54], [-6.88, 0.0, 15.75], [-3.44, 0.0, 15.75], [-3.44, 1.72, 16.97], [-6.88, 8.6, 16.97], [-5.16, 1.72, 18.19], [-8.6, 8.6, 18.19], [-5.16, 0.0, 19.4], [-1.72, 0.0, 19.4], [-6.89, -0.01, 20.62], [-3.43, -0.03, 20.59], [-3.45, 1.73, 21.72], [-6.84, 8.56, 21.82], [-5.16, 1.73, 22.9], [-1.73, 1.64, 22.85], [-5.18, 0.03, 24.05], [-1.85, 0.02, 24.13], [-3.6, 0.52, 25.19], [-5.12, 4.5, 37.48], [-4.22, 1.8, 37.48], [-7.25, 2.29, 37.81], [-8.12, 4.87, 36.51], [-5.95, 2.73, 35.15], [-8.58, 1.85, 35.15], [-5.54, 5.73, 34.98], [-8.12, 4.87, 33.82], [-5.11, 4.41, 32.5], [-4.26, 1.89, 32.5], [-7.26, 2.29, 32.5], [-8.12, 4.88, 31.21], [-5.93, 2.75, 29.94], [-8.53, 1.81, 29.92], [-5.53, 5.72, 29.87], [-8.14, 5.01, 28.57], [-5.07, 4.46, 27.2], [-4.09, 1.82, 27.42], [-7.23, 2.36, 27.4], [-8.14, 5.23, 26.03], [-10.28, 2.78, 37.48], [-9.38, 0.08, 37.48], [-2.09, 4.01, 37.81], [-2.96, 6.59, 36.51], [-11.11, 1.01, 35.15], [-3.42, 3.57, 35.15], [-10.7, 4.01, 34.98], [-2.96, 6.59, 33.82], [-10.27, 2.69, 32.5], [-9.42, 0.17, 32.5], [-2.1, 4.01, 32.5], [-2.93, 6.59, 31.19], [-11.06, 0.95, 29.95], [-3.39, 3.6, 29.89], [-10.67, 3.95, 29.88], [-3.0, 6.62, 28.59], [-10.33, 2.97, 26.52], [-9.22, 0.19, 27.26], [-1.96, 4.13, 27.38], [-3.19, 6.48, 26.07], [-3.4, -0.66, 37.48], [-5.94, 6.96, 37.48], [-8.97, 7.45, 37.81], [-6.4, -0.29, 36.51], [-7.67, 7.89, 35.15], [-10.3, 7.01, 35.15], [-3.82, 0.57, 34.98], [-6.4, -0.29, 33.82], [-3.39, -0.75, 32.5], [-5.98, 7.05, 32.5], [-8.98, 7.45, 32.5], [-6.41, -0.27, 31.23], [-7.62, 7.85, 29.97], [-10.27, 7.0, 29.87], [-3.8, 0.59, 30.01], [-6.35, -0.21, 28.64], [-3.25, -0.7, 27.55], [-5.93, 6.97, 27.22], [-8.88, 7.67, 27.38], [-6.6, -0.23, 26.11], [-8.56, -2.38, 37.48], [-11.1, 5.24, 37.48], [-3.81, 9.17, 37.81], [-1.24, 1.43, 36.51], [-12.83, 6.17, 35.15], [-5.14, 8.73, 35.15], [-8.98, -1.15, 34.98], [-1.24, 1.43, 33.82], [-8.55, -2.47, 32.5], [-11.14, 5.33, 32.5], [-3.82, 9.17, 32.5], [-1.19, 1.45, 31.22], [-12.8, 6.16, 29.94], [-5.08, 8.7, 29.88], [-8.94, -1.18, 29.86], [-1.24, 1.42, 28.59], [-8.48, -2.44, 27.18], [-10.94, 5.35, 27.38], [-3.75, 9.19, 27.3], [-1.33, 1.49, 26.03]], "largest_force_eV_per_A": 0.069}, "notes_on_the_results": {"warnings": ["BeS's bare levels, and so the dipole, are those of its partly filled plane, and may be far from a real surface's. So may the line-up, where the crystals hardly bond.", "The joined cell has rearranged, moving an atom of Be in BeS by 3.7 Å, and another search could end elsewhere."]}, "run_times": ["structure search with the learned potential PET-MAD and D3 (240 atoms): 1,285 s on 16 vCPUs (AMD EPYC).", "r²SCAN+rVV10 potentials and edges of a bulk crystal in our DFT code (2 atoms): 4 s on 16 vCPUs (AMD EPYC).", "HSE06 band edges of a bulk crystal in our DFT code (2 atoms): 6 s on 16 vCPUs (AMD EPYC).", "r²SCAN+rVV10 relaxation of a slab in our DFT code, 7 runs (80 to 240 atoms): 97 to 1,418 s each on 16 vCPUs (AMD EPYC, Intel Xeon).", "r²SCAN+rVV10 single point of a slab in our DFT code, 3 runs (240 atoms): 257 to 333 s each on 60 vCPUs (Intel Xeon).", "r²SCAN+rVV10 single point of a slab in our DFT code, 4 runs (80 to 160 atoms): 126 to 276 s each on 16 vCPUs (AMD EPYC, Intel Xeon)."]}